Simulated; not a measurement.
{"formula": "CmHP4O12", "space_group": "P-1", "property": "magnetic ground state among collinear orders", "method": {"name": "r²SCAN", "program": "dft", "known_error": "On compounds of Ce, Yb and the actinides in our tests, it told rightly whether a magnet has a net moment or is an antiferromagnet in 29 of 41, and gave moments to 30 of 43 that have no magnetic order."}, "notes": ["The moments are spins alone, and a site's is that within a sphere whose radius is about 0.4 of its atom's shortest bond.", "The values with spin–orbit coupling rest on a further run, with no atom moved and the spins started along c. All the others leave it out.", "Nearly all the compounds of Cm from which the hull is built are copies of like elements' compounds, so a missing competing phase is likelier than usual.", "The gap in r²SCAN is typically 20 to 30% too narrow, by our tests.", "With spin–orbit coupling a gap in r²SCAN is usually too narrow, so it needn't be nearer the real one than the gap without."], "caution": "Some of these results are doubtful; see the notes after them.", "values": {"magnetic_order": "ferromagnetic", "kind_of_order_is_decided_in_this_method": false, "net_moment_μB_per_formula_unit": 7.0, "magnetisation_T": 0.35, "site_moments_μB": {"Cm": 6.46}, "with_spin_orbit": {"sizes_of_spin_moments_μB": {"Cm": 6.28}, "net_spin_moment_μB_per_formula_unit": 6.84}, "without_it_on_the_same_k_points": {"sizes_of_spin_moments_μB": {"Cm": 6.46}, "net_spin_moment_μB_per_formula_unit": 7.0}, "list_of_orders": [{"order": "spins opposed in all of the Cm–Cm pairs at 5.40 Å, all at 5.58 Å, none at 6.23 Å and all at 6.63 Å", "energy_meV_per_magnetic_atom": -0.1}, {"order": "spins opposed in all of the Cm–Cm pairs at 5.40 Å, all at 5.58 Å, all at 6.23 Å and all at 6.63 Å", "energy_meV_per_magnetic_atom": -0.1}, {"order": "spins opposed in none of the Cm–Cm pairs at 5.40 Å, all at 5.58 Å, all at 6.23 Å and all at 6.63 Å", "energy_meV_per_magnetic_atom": -0.1}, {"order": "spins opposed in none of the Cm–Cm pairs at 5.40 Å, none at 5.58 Å, all at 6.23 Å and none at 6.63 Å", "energy_meV_per_magnetic_atom": -0.1}, {"order": "parallel spins", "energy_meV_per_magnetic_atom": 0}]}, "structure": {"cell": {"a": 7.174, "b": 8.647, "c": 8.912, "alpha": 98.97, "beta": 112.26, "gamma": 106.77}, "sites": [["Cm", "2i", 0.0915, 0.2639, 0.2584], ["H", "2i", 0.4864, 0.8601, 0.7498], ["P", "2i", 0.074, 0.3809, 0.6585], ["P", "2i", 0.2111, 0.1895, 0.8936], ["P", "2i", 0.3859, 0.7137, 0.4193], ["P", "2i", 0.4266, 0.872, 0.155], ["O", "2i", 0.0544, 0.0258, 0.7615], ["O", "2i", 0.1003, 0.5617, 0.6975], ["O", "2i", 0.1665, 0.3463, 0.8388], ["O", "2i", 0.1679, 0.3156, 0.5519], ["O", "2i", 0.1791, 0.7415, 0.4269], ["O", "2i", 0.1948, 0.805, 0.0308], ["O", "2i", 0.2403, 0.2131, 0.0703], ["O", "2i", 0.3218, 0.5434, 0.3049], ["O", "2i", 0.441, 0.9382, 0.8096], ["O", "2i", 0.4427, 0.2313, 0.4013], ["O", "2i", 0.4502, 0.2273, 0.9029], ["O", "2i", 0.4636, 0.8574, 0.3373]], "relaxed_in": "r²SCAN", "starting_structure": "a guess, made by putting other elements into another crystal's structure, with its cell estimated from like compounds, by learned potentials and a fit to DFT's volumes"}, "ground_state": {"method": "r²SCAN", "program": "dft", "energy_above_hull_meV_per_atom": 0}, "notes_on_the_results": {"notes": ["By their coarse meshes of k-points, the list's energies can be several meV off.", "The lowest orders that were compared lie within 1 meV per magnetic atom of each other, so in this method the crystal would order only below about 10 K, if at all, unless other pairs of spins couple more strongly.", "The magnetic order is undecided, since the lowest states are too close to rank with confidence. One of them has opposed spins and no net moment, and the values are for another.", "No state is clearly lower than this one, of those found from 16 collinear starts. The list's distances and energies, per Cm, are from rougher runs with fewer k-points, on the structure relaxed from parallel spins. With the two compared states relaxed and with the full k-points, the lowest of them lies 0.1 meV per Cm below this state, which is too little to count. The gap depends on the order: in r²SCAN and on the same k-points, another state, with opposed spins and no net moment, has a gap that is 0.08 eV wider. The list leaves out further states, from −0.1 up."]}}